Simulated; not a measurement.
{"material": "One layer of MoS₂ on one polar layer of CuBiP₂S₆, in both of its polarities", "series": ["One layer of a semiconductor on one of CuBiP₂S₆: the semiconductor, and with it the polar layer's strain changes", "One layer of MoS₂ on one polar layer: the polar layer, and with it that layer's strain changes"], "method": "Plane-wave PAW DFT in VASP, with static nuclei and a dipole correction, for a free-standing stack. It's relaxed in r²SCAN+rVV10 at 600 eV and 6×6 k-points, and again in each of rev-vdW-DF2 and optB86b-vdW, on that method's own lattice. The cell has 2×2 of the semiconductor, on its own lattice, over 1×1 of the polar layer, which is strained to fit it. Their lattices are 0° apart. HSE06-D3(BJ) gives single points on the r²SCAN+rVV10 structures, at 450 eV and 3×3 k-points. Levels are generalised Kohn–Sham ones, on the mesh and the lines of symmetry, or for HSE06 on its mesh and at the main method's edges and valleys. Spin–orbit coupling is left out unless it's named, and starts with spin were tried in r²SCAN+rVV10. Each layer's type of structure is assumed, and it may never have been made in that form. In each polarity, every registry in which the layers share a threefold axis was roughly relaxed in rev-vdW-DF2, with the semiconductor as it is and turned by 60°, and all methods take the lowest. No lower symmetry was tried. The FFT grids are set by hand, so that compared runs share them, and VASP warns wherever one is under its accurate size.", "definitions": "The binding energy is against the layers alone on the same lattice, per area of one interface, and a spacing is between the facing planes of atoms. The potential's step is the electrostatic potential in the vacuum above less that below, and so is positive where the dipole points up. An electron's vacuum level is that much higher below than above. The polarisation is the dipole per area, which is ε₀ times the step. The moved electrons are those that cross the middle of a gap as the layers are put together. A layer's edge is its highest filled or lowest empty state that lies mostly on its atoms, and is null if under 70% of that state does, if it may be a nearly free state, if the filled and empty bands cross, or if none was among the calculated bands.", "known_errors": ["These junctions weren't checked against measurements. The polar layer's strain moves its band edges, and a real junction would have a moiré in its place.", "These methods' gaps, HSE06's included, are usually under a free layer's quasiparticle gap, so they can close the gap, and move charge across it, where a real junction wouldn't.", "That coupling would move an edge on those atoms by tenths of an eV, and usually narrow the gap."], "doubts": ["HSE06-D3(BJ)'s energy between the polarities is probably too large. In the first four junctions with Cu it was about twice r²SCAN+rVV10's, and nearly all from D3's pairwise term."], "layers_from_the_bottom": [{"layer": "CuBiP₂S₆", "structure": "of CuInP₂S₆'s type", "r²SCAN+rVV10": {"own_lattice_constant_A": 6.25, "strain_percent": 1.48, "size_of_its_own_step_V": 0.278}}, {"layer": "MoS₂", "structure": "trigonal prismatic (H)", "r²SCAN+rVV10": {"own_lattice_constant_A": 3.171, "strain_percent": 0.0, "size_of_its_own_step_V": 0.0}}], "polarities": {"its dipole towards the semiconductor, which lies on its side with the Cu": {"binding_energy_meV_per_A2": {"r²SCAN+rVV10": 17.23}, "spacing_A": {"r²SCAN+rVV10": 3.27, "rev-vdW-DF2": 3.21, "optB86b-vdW": 3.22}, "potential's_step_V": {"r²SCAN+rVV10": 0.216, "rev-vdW-DF2": 0.185, "optB86b-vdW": 0.193, "HSE06-D3(BJ)": 0.25}, "electrons_moved_up_to_the_semiconductor_1e12_per_cm2": {"r²SCAN+rVV10": [2.23]}, "gap_eV": {"r²SCAN+rVV10": 1.65, "rev-vdW-DF2": 1.663, "optB86b-vdW": 1.679, "HSE06": 2.069}, "valence_and_conduction_edges_against_the_vacuum_above_eV": {"r²SCAN+rVV10": [-6.034, -4.383], "rev-vdW-DF2": [-6.072, -4.41], "optB86b-vdW": [-6.033, -4.354], "HSE06": [-6.281, -4.212]}, "their_places_in_the_common_cell's_folded_zone": {"r²SCAN+rVV10": ["Γ, with 11% and 89% on the layers from the bottom", "K, with 0% and 100% on the layers from the bottom"], "HSE06": ["Γ, with 12% and 88% on the layers from the bottom", "K, with 0% and 100% on the layers from the bottom"]}, "alignment": {"r²SCAN+rVV10": "straddling, with the valence edge on the semiconductor and the conduction edge on the semiconductor", "rev-vdW-DF2": "straddling, with the valence edge on the semiconductor and the conduction edge on the semiconductor", "optB86b-vdW": "straddling, with the valence edge on the semiconductor and the conduction edge on the semiconductor", "HSE06": "straddling, with the valence edge on the semiconductor and the conduction edge on the semiconductor"}, "semiconductor's_valence_and_conduction_edges_over_the_polar_layer's_eV": {"r²SCAN+rVV10": [null, null], "rev-vdW-DF2": [null, -0.266], "optB86b-vdW": [null, -0.28], "HSE06": [0.325, null]}, "semiconductor's_edges_against_the_vacuum_below_the_polar_layer_eV": {"r²SCAN+rVV10": [-6.249, -4.599], "rev-vdW-DF2": [-6.257, -4.595], "optB86b-vdW": [-6.226, -4.547], "HSE06": [-6.532, -4.463]}}, "its dipole away from the semiconductor, which lies on its side without the Cu": {"binding_energy_meV_per_A2": {"r²SCAN+rVV10": 15.85}, "spacing_A": {"r²SCAN+rVV10": 3.3, "rev-vdW-DF2": 3.23, "optB86b-vdW": 3.24}, "potential's_step_V": {"r²SCAN+rVV10": -0.335, "rev-vdW-DF2": -0.35, "optB86b-vdW": -0.342, "HSE06-D3(BJ)": -0.31}, "electrons_moved_up_to_the_semiconductor_1e12_per_cm2": {"r²SCAN+rVV10": [1.78]}, "gap_eV": {"r²SCAN+rVV10": 1.681, "rev-vdW-DF2": 1.596, "optB86b-vdW": 1.617, "HSE06": 2.104}, "valence_and_conduction_edges_against_the_vacuum_above_eV": {"r²SCAN+rVV10": [-6.065, -4.383], "rev-vdW-DF2": [-6.103, -4.508], "optB86b-vdW": [-6.063, -4.446], "HSE06": [-6.317, -4.213]}, "their_places_in_the_common_cell's_folded_zone": {"r²SCAN+rVV10": ["Γ, with 7% and 93% on the layers from the bottom", "K, with 0% and 100% on the layers from the bottom"], "HSE06": ["Γ, with 7% and 93% on the layers from the bottom", "K, with 0% and 100% on the layers from the bottom"]}, "alignment": {"r²SCAN+rVV10": "straddling, with the valence edge on the semiconductor and the conduction edge on the semiconductor", "rev-vdW-DF2": "staggered, with the valence edge on the semiconductor and the conduction edge on the polar layer", "optB86b-vdW": "staggered, with the valence edge on the semiconductor and the conduction edge on the polar layer", "HSE06": "straddling, with the valence edge on the semiconductor and the conduction edge on the semiconductor"}, "semiconductor's_valence_and_conduction_edges_over_the_polar_layer's_eV": {"r²SCAN+rVV10": [0.406, null], "rev-vdW-DF2": [0.38, 0.098], "optB86b-vdW": [0.372, 0.092], "HSE06": [0.553, null]}, "semiconductor's_edges_against_the_vacuum_below_the_polar_layer_eV": {"r²SCAN+rVV10": [-5.729, -4.048], "rev-vdW-DF2": [-5.754, -4.06], "optB86b-vdW": [-5.721, -4.012], "HSE06": [-6.007, -3.903]}}}, "changes_as_the_dipole_turns_towards_the_semiconductor": {"energy_meV_per_A2": {"r²SCAN+rVV10": -1.38, "rev-vdW-DF2": -1.1, "optB86b-vdW": -1.13, "HSE06-D3(BJ)": -3.28}, "methods_agree_on_the_lower_polarity": "yes", "potential's_step_V": {"r²SCAN+rVV10": 0.551, "rev-vdW-DF2": 0.535, "optB86b-vdW": 0.535, "HSE06-D3(BJ)": 0.56}, "mean_electrostatic_potential_at_the_semiconductor's_atoms_over_the_polar_layer's_V": {"r²SCAN+rVV10": 0.277, "rev-vdW-DF2": 0.271, "optB86b-vdW": 0.271, "HSE06": 0.284}, "semiconductor's_valence_edge_over_the_polar_layer's_eV": {"HSE06": -0.228}, "semiconductor's_conduction_edge_over_the_polar_layer's_eV": {"rev-vdW-DF2": -0.364, "optB86b-vdW": -0.371, "methods_agree_on_the_sign": "yes"}}, "r²SCAN+rVV10_structure_with_the_dipole_towards_the_semiconductor": {"cell_A": [[5.4927, -3.1712, 0.0], [5.4927, 3.1712, 0.0], [0.0, 0.0, 24.0]], "fractional_positions": {"Cu": "0.0000 0.0000 0.4255", "Bi": "0.3333 0.3333 0.3563", "P": "0.6667 0.6667 0.4119; 0.6667 0.6667 0.3184", "S": "0.6617 0.9775 0.4384; 0.3452 0.9559 0.2955; 0.3608 0.6617 0.4384; 0.6989 0.3452 0.2955; 0.9775 0.3608 0.4384; 0.9559 0.6989 0.2955; 0.1681 0.1652 0.5746; 0.1673 0.1661 0.7045; 0.1652 0.6667 0.5746; 0.1661 0.6666 0.7045; 0.6667 0.1681 0.5746; 0.6666 0.1673 0.7045; 0.6667 0.6667 0.5745; 0.6667 0.6667 0.7044", "Mo": "0.0000 0.0000 0.6396; 0.9999 0.4994 0.6395; 0.5007 0.9999 0.6395; 0.4994 0.5007 0.6395"}}, "run_times": ["r²SCAN+rVV10 relaxation in VASP, 2 runs (3 atoms): 91 to 117 s each on 8 vCPUs (AMD EPYC).", "r²SCAN+rVV10 relaxation in VASP, 3 runs (10 atoms): 746 to 1,781 s each on 16 vCPUs (AMD EPYC).", "rev-vdW-DF2 relaxation in VASP (3 atoms): 71 s on 8 vCPUs (AMD EPYC).", "rev-vdW-DF2 relaxation in VASP, 2 runs (10 atoms): 545 to 863 s each on 16 vCPUs (AMD EPYC).", "rev-vdW-DF2 relaxation in VASP, 14 runs (22 atoms): 365 to 954 s each on 32 vCPUs (AMD EPYC, Intel Xeon).", "r²SCAN+rVV10 relaxation in VASP, 2 runs (22 atoms): 635 to 1,043 s each on 32 vCPUs (AMD EPYC, Intel Xeon).", "r²SCAN+rVV10 single point and bands in VASP, 2 runs (22 atoms): 695 to 793 s each on 32 vCPUs (AMD EPYC, Intel Xeon).", "r²SCAN+rVV10 single points in VASP (12 atoms): 570 s on 16 vCPUs (AMD EPYC).", "rev-vdW-DF2 single point and bands in VASP, 2 runs (22 atoms): 490 to 776 s each on 32 vCPUs (AMD EPYC, Intel Xeon).", "rev-vdW-DF2 single point and bands with spin–orbit coupling in VASP, 2 runs (22 atoms): 4,294 to 4,564 s each on 32 vCPUs (AMD EPYC, Intel Xeon).", "rev-vdW-DF2 single points in VASP (12 atoms): 443 s on 8 vCPUs (Intel Xeon).", "optB86b-vdW relaxation in VASP (3 atoms): 59 s on 8 vCPUs (AMD EPYC).", "optB86b-vdW relaxation in VASP, 2 runs (10 atoms): 696 to 711 s each on 16 vCPUs (AMD EPYC).", "optB86b-vdW relaxation in VASP, 2 runs (22 atoms): 624 to 875 s each on 32 vCPUs (AMD EPYC).", "optB86b-vdW single point and bands in VASP, 2 runs (22 atoms): 602 to 716 s each on 32 vCPUs (AMD EPYC, Intel Xeon).", "optB86b-vdW single points in VASP (12 atoms): 528 s on 8 vCPUs (AMD EPYC).", "r²SCAN+rVV10 single points with spin in VASP, 2 runs (22 atoms): 2,382 to 3,402 s each on 32 vCPUs (AMD EPYC, Intel Xeon).", "r²SCAN+rVV10 single points of the layers, together and alone, in VASP, 2 runs (22 atoms): 510 to 785 s each on 32 vCPUs (AMD EPYC, Intel Xeon).", "HSE06-D3(BJ) single point in VASP, 2 runs (22 atoms): 1,109 to 1,846 s each on 32 vCPUs (AMD EPYC)."]}